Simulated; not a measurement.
{"material": "F-43m ZnS(110) on Pmc2₁ InGaN₂(100) [wurtzite (11-20)]", "family": "junctions of semiconductors and insulators", "design": {"substrate": "InGaN2", "film": "ZnS", "fit": 1}, "method": "One abrupt interface between two stoichiometric slabs in vacuum, at 0 K, with the film strained to the substrate. Indices are on the axes of each space group's standard setting. Each crystal was relaxed beforehand in r²SCAN+rVV10 in VASP. The learned potential PET-MAD ranked its faces and endings, and with D3 chose the arrangement, and but for magnetic metals and some other magnets set the film's thinning and inner displacements and each slab's far face, which DFT holds as they are. r²SCAN+rVV10 in our DFT code (PAW, 480 eV, dipole correction) relaxed up to 6 Å on each side of the interface, and the same atoms of each slab alone, for up to three pairs of endings. The values are those of the pair with the highest work of separation less the cost of its two cuts, which is the potential's less what the bare slabs gain in DFT. Band edges are those of the unstrained bulk crystals in HSE06, plus any spin–orbit shift from r²SCAN in VASP, lined up by the atoms' potentials in each slab's middle, and followed to the interface along any field there.", "check_against_measurements": {"summary": "The valence offsets were compared with published measurements on 103 pairs, whatever face was measured, and the conduction offsets on 40, many of them derived from measured gaps. They were 0.91 and 0.93 eV off (root mean square). Half of the valence offsets were within 0.38 eV, but 19 missed by over 1 eV, and the worst by 3.9 eV. Sorted afterwards, those with a face that is said to be made neutral by a partly filled plane, or with a warning of a field, did no better than predicting no change, and those with a gap of over 6 eV were about 1.2 eV off. The work and the dipole are unchecked. About a fifth of the library was added after this comparison: most of its magnets, ordered alloys and semimetals, every crystal of over 24 atoms, and those with Pr, Nd or a noble gas.", "properties": {"valence offset": {"bar": "missed, with a mean error in a change of 0.92 eV, against a bar of 0.35 and 1.76 for predicting no change", "least_change_taken_as_resolved": "0.95 eV"}, "conduction offset": {"bar": "missed, with a mean error in a change of 0.70 eV, against a bar of 0.35 and 1.42 for predicting no change", "least_change_taken_as_resolved": "0.95 eV"}}}, "known_limit": "Our DFT code often warns that a k-mesh, which is shifted off Γ, lacks the crystal's symmetry. For 107 bulk crystals with that warning, the HSE06 gaps were within 0.1 eV of VASP's. Its effect on the slabs is untested.", "warnings": ["Under this face, InGaN₂'s ordered cell has planes with unlike shares of In and Ga, where a random alloy's are alike. So its bare levels and the values belong to this ordering and ending, and needn't be the alloy's.", "InGaN₂ is a small ordered cell, which stands for a crystal whose mixed atoms are usually disordered. Its gap and band edges may differ from a random one's by a few tenths of an eV.", "Nothing tests how far the two crystals would react in time, or whether this interface could be grown. Other faces, endings or oxygen contents can give very different values."], "caution": "Some of these results are doubtful; see the notes after them.", "substrate": {"formula": "InGaN2", "space_group": "Pmc2_1", "lattice_lengths_A": [3.341, 5.848, 5.45], "face": "(100)", "cells_in_the_ending": 1, "outer_planes_before_relaxing": "In₂N₂, Ga₂N₂ at 1.7 Å", "on_the_relaxed_bare_face": "each element's outermost atom lies at a depth of 0.0 Å for N, 0.1 Å for In and 1.6 Å for Ga", "hse06_gap_eV": 1.59, "r2scan_rvv10_gap_without_spin_orbit_coupling_eV": 0.82, "spin_orbit_coupling_included": true, "bare_ionisation_energy_eV": 5.53, "bare_electron_affinity_eV": 3.94}, "film": {"formula": "ZnS", "space_group": "F-43m", "lattice_lengths_A": [5.37, 5.37, 5.37], "face": "(110)", "cells_in_the_ending": 1, "outer_planes_before_relaxing": "ZnS, ZnS at 1.9 Å", "on_the_relaxed_bare_face": "each element's outermost atom lies at a depth of 0.0 Å for S and 0.5 Å for Zn", "note": "The lattice lengths are the unstrained crystal's, and the bare levels the strained film's.", "hse06_gap_eV": 3.4, "r2scan_rvv10_gap_without_spin_orbit_coupling_eV": 2.7, "spin_orbit_coupling_included": true, "bare_ionisation_energy_eV": 6.76, "bare_electron_affinity_eV": 3.36}, "fit": "3 cells of ZnS(110) on 2 of InGaN₂(100), with [001] along [001], in 63.7 Å² and 172 atoms; the film is strained by +2.7% and +1.5% in the plane and −1.2% along its normal", "values": {"valence_offset_eV": -0.29, "conduction_offset_eV": 1.52, "work_of_separation_J_per_m2": 0.92, "shortest_distance_across_A": 1.96, "interface_dipole_eV": 0.95, "alignment": "straddling (type I), with the lower conduction edge in InGaN₂ and the higher valence edge in InGaN₂"}, "standard_errors": {}, "definitions": {"valence_offset_eV": "The film's valence edge less the substrate's.", "conduction_offset_eV": "The film's conduction edge less the substrate's.", "work_of_separation_J_per_m2": "The energy to part the interface into two relaxed slabs, with the film still strained.", "shortest_distance_across_A": "The shortest distance between an atom of the substrate and one of the film.", "interface_dipole_eV": "How far joining raises the film's levels against the substrate's, from where a common vacuum level puts them."}, "search": ["the learned potential PET-MAD, with D3's dispersion, relaxed 32 placings of 2 pairs of endings, and has a work of separation of 0.89 J/m² for this one", "InGaN₂ ends, before relaxing and in one cell of its face, in In₂N₂, Ga₂N₂ at 1.7 Å", "ZnS ends, before relaxing and in one cell of its face, in ZnS, ZnS at 1.9 Å", "InGaN₂'s indices are on its ordered cell's axes, and its (100) is the (11-20) face of its parent wurtzite"], "other_endings": ["in the same DFT with InGaN₂ ending in Ga₂N₂, In₂N₂ at 1.7 Å, which ranks 0.27 J/m² behind: valence offset +0.08 eV, conduction offset +1.89 eV, dipole +0.13 eV and work of separation 0.66 J/m², with a bare ionisation energy of 6.71 eV for InGaN₂ and Zn–N nearest across (its joined cell's furthest atom, of Zn, moved 2.20 Å; less sure, for a rearranged joined cell)"], "bonding": "shortest distance across 1.96 Å (Zn–N, the film's atom first); contacts within 1.17 times their covalent radii and 0.7 Å of both atoms' shortest: Zn–N 4.7 per nm² at 1.96–2.05 Å, S–In 4.7 per nm² at 2.54–2.60 Å", "structure": {"cell_A": [[5.45, 0.0, 0.0], [0.0, 11.697, 0.0], [0.0, 0.0, 53.76]], "symbols": "Ga Ga N N In In N N Ga Ga N N In In N N Ga Ga N N In In N N Ga Ga N N In In N N Ga Ga N N In In N N Ga Ga N N In In N N Ga Ga N N In In N N Ga Ga N N In In N N Ga Ga N N In In N N Ga Ga N N In In N N Ga Ga N N In In N N Ga Ga N N In In N N Ga Ga N N In In N N Ga Ga N N In In N N Zn S Zn S Zn S Zn S Zn S Zn S Zn S Zn S Zn S Zn S Zn S Zn S Zn S Zn S Zn S Zn S Zn S Zn S Zn S Zn S Zn S Zn S Zn S Zn S Zn S Zn S Zn S Zn S Zn S Zn S", "substrate_atoms": 112, "positions_from_the_learned_potential_A": [[2.82, 3.64, 6.87], [0.09, 2.21, 6.87], [4.62, 3.78, 6.54], [1.89, 2.07, 6.55], [5.43, 4.88, 8.18], [2.7, 0.97, 8.18], [2.15, 4.76, 8.29], [4.87, 1.09, 8.29], [2.74, 3.85, 9.96], [0.01, 2.0, 9.96], [4.68, 3.78, 9.91], [1.96, 2.07, 9.91], [0.0, 4.84, 11.59], [2.73, 1.01, 11.59], [2.17, 4.77, 11.59], [4.9, 1.08, 11.59], [2.73, 3.86, 13.26], [0.01, 1.99, 13.26], [4.68, 3.76, 13.26], [1.95, 2.09, 13.26], [0.0, 4.84, 14.93], [2.73, 1.01, 14.93], [2.17, 4.77, 14.93], [4.9, 1.08, 14.93], [2.73, 3.86, 16.6], [0.01, 1.99, 16.6], [4.68, 3.76, 16.6], [1.95, 2.09, 16.6], [0.0, 4.84, 18.28], [2.73, 1.01, 18.28], [2.17, 4.77, 18.28], [4.9, 1.08, 18.28], [2.73, 3.86, 19.95], [0.01, 1.99, 19.95], [4.68, 3.76, 19.95], [1.95, 2.09, 19.95], [0.0, 4.84, 21.62], [2.73, 1.01, 21.62], [2.17, 4.77, 21.62], [4.9, 1.08, 21.62], [2.73, 3.86, 23.29], [0.01, 1.99, 23.29], [4.68, 3.76, 23.29], [1.95, 2.09, 23.29], [5.43, 4.83, 24.98], [2.73, 0.95, 24.92], [2.16, 4.79, 24.97], [4.89, 1.04, 24.86], [2.68, 3.8, 26.58], [0.0, 1.9, 26.52], [4.62, 3.7, 26.63], [1.93, 2.06, 26.57], [5.37, 4.65, 28.35], [2.85, 1.01, 28.17], [2.04, 4.54, 28.34], [4.91, 0.95, 28.01], [2.82, 9.48, 6.87], [0.09, 8.06, 6.87], [4.62, 9.63, 6.54], [1.89, 7.91, 6.55], [5.43, 10.72, 8.18], [2.7, 6.82, 8.18], [2.15, 10.61, 8.29], [4.87, 6.94, 8.29], [2.74, 9.7, 9.96], [0.01, 7.85, 9.96], [4.68, 9.63, 9.91], [1.96, 7.92, 9.91], [0.0, 10.69, 11.59], [2.73, 6.86, 11.59], [2.17, 10.62, 11.59], [4.9, 6.93, 11.59], [2.73, 9.71, 13.26], [0.01, 7.84, 13.26], [4.68, 9.61, 13.26], [1.95, 7.93, 13.26], [0.0, 10.69, 14.93], [2.73, 6.86, 14.93], [2.17, 10.62, 14.93], [4.9, 6.93, 14.93], [2.73, 9.71, 16.6], [0.01, 7.84, 16.6], [4.68, 9.61, 16.6], [1.95, 7.93, 16.6], [0.0, 10.69, 18.28], [2.73, 6.86, 18.28], [2.17, 10.62, 18.28], [4.9, 6.93, 18.28], [2.73, 9.71, 19.95], [0.01, 7.84, 19.95], [4.68, 9.61, 19.95], [1.95, 7.93, 19.95], [0.0, 10.69, 21.62], [2.73, 6.86, 21.62], [2.17, 10.62, 21.62], [4.9, 6.93, 21.62], [2.73, 9.71, 23.29], [0.01, 7.84, 23.29], [4.68, 9.61, 23.29], [1.95, 7.93, 23.29], [5.44, 10.66, 24.99], [2.73, 6.88, 24.96], [2.17, 10.56, 25.01], [4.9, 6.92, 24.92], [2.73, 9.68, 26.73], [5.45, 7.8, 26.59], [4.66, 9.55, 26.66], [1.95, 7.88, 26.74], [5.44, 10.69, 28.3], [2.76, 6.56, 28.2], [2.1, 10.67, 28.32], [4.9, 6.76, 28.09], [0.2, 5.38, 46.68], [1.22, 7.33, 47.22], [2.54, 3.42, 45.33], [3.87, 5.37, 45.25], [5.27, 5.37, 43.36], [1.16, 3.42, 43.4], [2.54, 7.31, 41.51], [3.87, 5.36, 41.51], [5.27, 5.36, 39.63], [1.15, 7.31, 39.63], [2.54, 3.41, 37.76], [3.87, 5.36, 37.76], [5.27, 5.36, 35.88], [1.15, 3.41, 35.88], [2.54, 3.34, 33.98], [3.8, 5.36, 34.08], [5.39, 5.37, 32.44], [1.12, 3.44, 32.12], [2.44, 3.64, 30.14], [4.12, 5.2, 30.53], [0.2, 9.28, 46.68], [1.22, 11.23, 47.22], [2.54, 7.32, 45.33], [3.87, 9.27, 45.25], [5.27, 9.27, 43.36], [1.16, 7.32, 43.4], [2.54, 11.21, 41.51], [3.87, 9.26, 41.51], [5.27, 9.26, 39.63], [1.15, 11.21, 39.63], [2.54, 7.31, 37.76], [3.87, 9.26, 37.76], [5.27, 9.26, 35.88], [1.15, 7.31, 35.88], [2.53, 7.32, 33.97], [3.82, 9.27, 34.05], [5.36, 9.27, 32.36], [1.17, 7.32, 31.99], [5.11, 7.34, 29.95], [4.31, 9.45, 30.29], [0.2, 1.48, 46.68], [1.22, 3.43, 47.22], [2.54, 11.22, 45.33], [3.87, 1.48, 45.25], [5.27, 1.47, 43.36], [1.16, 11.22, 43.4], [2.54, 3.41, 41.51], [3.87, 1.46, 41.51], [5.27, 1.46, 39.63], [1.15, 3.41, 39.63], [2.54, 11.21, 37.76], [3.87, 1.46, 37.76], [5.27, 1.46, 35.88], [1.15, 11.21, 35.88], [2.55, 11.28, 34.01], [3.93, 1.46, 33.99], [5.21, 1.5, 31.98], [1.13, 11.21, 32.15], [2.42, 10.76, 30.28], [3.29, 1.51, 30.62]], "relaxed_positions_A": [[2.82, 3.64, 6.87], [0.09, 2.21, 6.87], [4.62, 3.78, 6.54], [1.89, 2.07, 6.55], [5.43, 4.88, 8.18], [2.7, 0.97, 8.18], [2.15, 4.76, 8.29], [4.87, 1.09, 8.29], [2.74, 3.85, 9.96], [0.01, 2.0, 9.96], [4.68, 3.78, 9.91], [1.96, 2.07, 9.91], [0.0, 4.84, 11.59], [2.73, 1.01, 11.59], [2.17, 4.77, 11.59], [4.9, 1.08, 11.59], [2.73, 3.86, 13.26], [0.01, 1.99, 13.26], [4.68, 3.76, 13.26], [1.95, 2.09, 13.26], [0.0, 4.84, 14.93], [2.73, 1.01, 14.93], [2.17, 4.77, 14.93], [4.9, 1.08, 14.93], [2.73, 3.86, 16.6], [0.01, 1.99, 16.6], [4.68, 3.76, 16.6], [1.95, 2.09, 16.6], [0.0, 4.84, 18.28], [2.73, 1.01, 18.28], [2.17, 4.77, 18.28], [4.9, 1.08, 18.28], [2.73, 3.86, 19.95], [0.01, 1.99, 19.95], [4.68, 3.76, 19.95], [1.95, 2.09, 19.95], [0.0, 4.84, 21.62], [2.73, 1.01, 21.62], [2.17, 4.77, 21.62], [4.9, 1.08, 21.62], [2.73, 3.86, 23.29], [0.01, 1.99, 23.29], [4.68, 3.76, 23.29], [1.95, 2.09, 23.29], [5.43, 4.82, 24.98], [2.73, 0.95, 24.92], [2.16, 4.79, 24.96], [4.89, 1.04, 24.85], [2.69, 3.8, 26.58], [0.0, 1.9, 26.52], [4.63, 3.7, 26.63], [1.94, 2.06, 26.57], [5.37, 4.66, 28.36], [2.85, 1.02, 28.18], [2.04, 4.55, 28.33], [4.91, 0.96, 28.01], [2.82, 9.48, 6.87], [0.09, 8.06, 6.87], [4.62, 9.63, 6.54], [1.89, 7.91, 6.55], [5.43, 10.72, 8.18], [2.7, 6.82, 8.18], [2.15, 10.61, 8.29], [4.87, 6.94, 8.29], [2.74, 9.7, 9.96], [0.01, 7.85, 9.96], [4.68, 9.63, 9.91], [1.96, 7.92, 9.91], [0.0, 10.69, 11.59], [2.73, 6.86, 11.59], [2.17, 10.62, 11.59], [4.9, 6.93, 11.59], [2.73, 9.71, 13.26], [0.01, 7.84, 13.26], [4.68, 9.61, 13.26], [1.95, 7.93, 13.26], [0.0, 10.69, 14.93], [2.73, 6.86, 14.93], [2.17, 10.62, 14.93], [4.9, 6.93, 14.93], [2.73, 9.71, 16.6], [0.01, 7.84, 16.6], [4.68, 9.61, 16.6], [1.95, 7.93, 16.6], [0.0, 10.69, 18.28], [2.73, 6.86, 18.28], [2.17, 10.62, 18.28], [4.9, 6.93, 18.28], [2.73, 9.71, 19.95], [0.01, 7.84, 19.95], [4.68, 9.61, 19.95], [1.95, 7.93, 19.95], [0.0, 10.69, 21.62], [2.73, 6.86, 21.62], [2.17, 10.62, 21.62], [4.9, 6.93, 21.62], [2.73, 9.71, 23.29], [0.01, 7.84, 23.29], [4.68, 9.61, 23.29], [1.95, 7.93, 23.29], [5.44, 10.66, 25.0], [2.73, 6.88, 24.96], [2.16, 10.56, 25.0], [4.9, 6.91, 24.92], [2.73, 9.69, 26.73], [5.44, 7.8, 26.59], [4.66, 9.55, 26.66], [1.95, 7.88, 26.74], [5.43, 10.69, 28.31], [2.74, 6.57, 28.21], [2.1, 10.67, 28.31], [4.88, 6.76, 28.08], [0.21, 5.38, 46.69], [1.23, 7.33, 47.23], [2.55, 3.43, 45.34], [3.88, 5.38, 45.26], [5.28, 5.38, 43.37], [1.17, 3.43, 43.41], [2.55, 7.32, 41.52], [3.88, 5.37, 41.52], [5.28, 5.37, 39.64], [1.16, 7.32, 39.64], [2.55, 3.42, 37.77], [3.88, 5.37, 37.77], [5.28, 5.37, 35.89], [1.16, 3.42, 35.89], [2.55, 3.35, 33.99], [3.81, 5.36, 34.1], [5.41, 5.37, 32.46], [1.13, 3.44, 32.14], [2.44, 3.66, 30.13], [4.13, 5.2, 30.55], [0.21, 9.28, 46.69], [1.23, 11.23, 47.23], [2.55, 7.33, 45.34], [3.88, 9.28, 45.26], [5.28, 9.27, 43.37], [1.17, 7.32, 43.41], [2.55, 11.22, 41.52], [3.88, 9.27, 41.52], [5.28, 9.27, 39.64], [1.16, 11.22, 39.64], [2.55, 7.32, 37.77], [3.88, 9.27, 37.77], [5.28, 9.27, 35.89], [1.16, 7.32, 35.89], [2.53, 7.32, 33.98], [3.83, 9.27, 34.06], [5.37, 9.27, 32.38], [1.18, 7.32, 32.0], [5.08, 7.33, 29.94], [4.32, 9.44, 30.31], [0.21, 1.48, 46.69], [1.23, 3.43, 47.23], [2.55, 11.23, 45.34], [3.88, 1.48, 45.26], [5.28, 1.48, 43.37], [1.17, 11.22, 43.41], [2.55, 3.42, 41.52], [3.88, 1.47, 41.52], [5.28, 1.47, 39.64], [1.16, 3.42, 39.64], [2.55, 11.22, 37.77], [3.88, 1.47, 37.77], [5.28, 1.47, 35.89], [1.16, 11.22, 35.89], [2.56, 11.28, 34.01], [3.94, 1.47, 34.0], [5.21, 1.51, 31.98], [1.15, 11.21, 32.16], [2.41, 10.75, 30.27], [3.28, 1.51, 30.63]], "largest_force_eV_per_A": 0.013}, "notes_on_the_results": {"warnings": ["The joined cell has rearranged, moving an atom of Zn in ZnS by 2.5 Å, and another search could end elsewhere."]}, "run_times": ["structure search with the learned potential PET-MAD and D3 (172 atoms): 399 s on 16 vCPUs (AMD EPYC).", "r²SCAN+rVV10 potentials and edges of a bulk crystal in our DFT code, 2 runs (2 to 8 atoms): 4 s each on 16 vCPUs (AMD EPYC).", "HSE06 band edges of a bulk crystal in our DFT code, 2 runs (2 to 8 atoms): 9 to 22 s each on 16 vCPUs (AMD EPYC, Intel Xeon).", "r²SCAN+rVV10 relaxation of a slab in our DFT code, 5 runs (60 to 172 atoms): 25 to 459 s each on 16 vCPUs (AMD EPYC, Intel Xeon).", "r²SCAN+rVV10 single point of a slab in our DFT code, 5 runs (60 to 172 atoms): 35 to 195 s each on 16 vCPUs (AMD EPYC, Intel Xeon)."]}